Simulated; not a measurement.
{"formula": "Sc2GeTe", "space_group": "P6_3/mmc", "property": "plasma frequency and Fermi velocity", "method": {"name": "r²SCAN", "program": "The DFT code and BoltzTraP2 26.3.1", "known_error": "In our tests on 28 metals, its plasma frequencies missed the measured ones by 13% in the median and were mostly too high, most of all in the magnets Fe and FeSn, at 1.7 and 2.6 times the measured."}, "notes": ["BoltzTraP2 interpolated the bands from 612 irreducible k-points. The sums over the Fermi surface are at 300 K, without spin–orbit coupling. The plasma frequency is Drude's, unscreened. All electrons are taken to have one mean free path λ, which isn't calculated. Correlations that make electrons heavier are left out."], "caution": "The crystal's structure or ground state is in some doubt; see the notes after the results.", "values": {"plasma_frequency_eV": 2.09, "rms_fermi_velocity_1e5_m_per_s": 5.15, "resistivity_times_mean_free_path_1e-16_ohm_m2": 60.0, "lowest_plasma_frequency_eV": 1.83, "highest_plasma_frequency_eV": 2.21, "resistivity_times_mean_free_path_along_best_axis_1e-16_ohm_m2": 53.1, "resistivity_times_mean_free_path_along_worst_axis_1e-16_ohm_m2": 81.2}, "structure": {"cell": {"a": 4.018, "c": 13.396}, "sites": [["Sc", "4f", "1/3", "2/3", 0.6078], ["Ge", "2a", 0, 0, 0], ["Te", "2c", "1/3", "2/3", 0.25]], "relaxed_in": "r²SCAN", "starting_structure": "a guess, made by putting other elements into another crystal's structure, and relaxing or resizing it with learned potentials"}, "ground_state": {"method": "r²SCAN", "program": "dft", "energy_above_hull_meV_per_atom": 0, "magnetic_order": "none"}, "notes_on_the_results": {"notes": ["The plasma frequency is 2.21 eV in the ab plane and 1.83 along c, with a root mean square of 2.09.", "The resistivity times λ is 53.1 × 10⁻¹⁶ Ω m² in the ab plane and 81.2 along c, with a harmonic mean of 60.0.", "The remaining notes are on the crystal's structure and ground state.", "Learned potentials relaxed some other structures of this formula and put them higher, and DFT didn't calculate them, so one may still be lower."]}, "run_times": {"this_property": ["r²SCAN single point with band energies, 2 runs (8 atoms, 300 k-points): 16 s (bands at 57 k-points) and 18 s (bands at 90 k-points) on 4 vCPUs (AMD EPYC).", "r²SCAN single point with band energies, 5 runs (8 atoms, 300 k-points): from 9 s (bands at 320 k-points) to 16 s (bands at 612 k-points) on 16 vCPUs (AMD EPYC), summing to 61 s.", "BoltzTraP2, band interpolation and Boltzmann transport, 4 runs (8 atoms, 6 bands): from 3 s (57 irreducible k-points) to 6 s (612 irreducible k-points) on 4 vCPUs (AMD EPYC), summing to 18 s.", "Together these used 20 vCPU-minutes."]}}